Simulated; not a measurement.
{"material": "Fm-3m Na₂S(111) on P6₃mc CdS(10-10)", "family": "junctions of semiconductors and insulators", "design": {"substrate": "CdS", "film": "Na2S", "fit": 1}, "method": "One abrupt interface between two stoichiometric slabs in vacuum, at 0 K, with the film strained to the substrate. Indices are on the axes of each space group's standard setting. Each crystal was relaxed beforehand in r²SCAN+rVV10 in VASP. The learned potential PET-MAD ranked its faces and endings, and with D3 chose the arrangement, and but for magnetic metals and some other magnets set the film's thinning and inner displacements and each slab's far face, which DFT holds as they are. r²SCAN+rVV10 in our DFT code (PAW, 480 eV, dipole correction) relaxed up to 6 Å on each side of the interface, and the same atoms of each slab alone, for up to three pairs of endings. The values are those of the pair with the highest work of separation less the cost of its two cuts, which is the potential's less what the bare slabs gain in DFT. Band edges are those of the unstrained bulk crystals in HSE06, plus any spin–orbit shift from r²SCAN in VASP, lined up by the atoms' potentials in each slab's middle, and followed to the interface along any field there.", "check_against_measurements": {"summary": "The valence offsets were compared with published measurements on 103 pairs, whatever face was measured, and the conduction offsets on 40, many of them derived from measured gaps. They were 0.91 and 0.93 eV off (root mean square). Half of the valence offsets were within 0.38 eV, but 19 missed by over 1 eV, and the worst by 3.9 eV. Sorted afterwards, those with a face that is said to be made neutral by a partly filled plane, or with a warning of a field, did no better than predicting no change, and those with a gap of over 6 eV were about 1.2 eV off. The work and the dipole are unchecked. About a fifth of the library was added after this comparison: most of its magnets, ordered alloys and semimetals, every crystal of over 24 atoms, and those with Pr, Nd or a noble gas.", "properties": {"valence offset": {"bar": "missed, with a mean error in a change of 0.92 eV, against a bar of 0.35 and 1.76 for predicting no change", "least_change_taken_as_resolved": "0.95 eV"}, "conduction offset": {"bar": "missed, with a mean error in a change of 0.70 eV, against a bar of 0.35 and 1.42 for predicting no change", "least_change_taken_as_resolved": "0.95 eV"}}}, "known_limit": "Our DFT code often warns that a k-mesh, which is shifted off Γ, lacks the crystal's symmetry. For 107 bulk crystals with that warning, the HSE06 gaps were within 0.1 eV of VASP's. Its effect on the slabs is untested.", "warnings": ["Nothing tests how far the two crystals would react in time, or whether this interface could be grown. Other faces, endings or oxygen contents can give very different values."], "substrate": {"formula": "CdS", "space_group": "P6_3mc", "lattice_lengths_A": [4.149, 4.149, 6.761], "face": "(10-10)", "cells_in_the_ending": 1, "outer_planes_before_relaxing": "CdS, CdS at 1.2 Å", "on_the_relaxed_bare_face": "each element's outermost atom lies at a depth of 0.0 Å for S and 0.8 Å for Cd", "hse06_gap_eV": 2.19, "r2scan_rvv10_gap_without_spin_orbit_coupling_eV": 1.59, "spin_orbit_coupling_included": true, "bare_ionisation_energy_eV": 6.74, "bare_electron_affinity_eV": 4.55}, "film": {"formula": "Na2S", "space_group": "Fm-3m", "lattice_lengths_A": [6.476, 6.476, 6.476], "face": "(111)", "cells_in_the_ending": 1, "outer_planes_before_relaxing": "Na, S at 0.9 Å, Na at 1.9 Å", "on_the_relaxed_bare_face": "each element's outermost atom lies at a depth of 0.0 Å for Na and 0.8 Å for S", "note": "The lattice lengths are the unstrained crystal's, and the bare levels the strained film's.", "hse06_gap_eV": 3.59, "r2scan_rvv10_gap_without_spin_orbit_coupling_eV": 3.07, "spin_orbit_coupling_included": false, "bare_ionisation_energy_eV": 4.74, "bare_electron_affinity_eV": 1.16}, "fit": "3 cells of Na₂S(111) on 2 of CdS(10-10), with [11-2] along [1-21-3], in 56.1 Å² and 93 atoms; the film is strained by +4.6% and −1.6% in the plane and −0.8% along its normal", "values": {"valence_offset_eV": -0.57, "conduction_offset_eV": 0.82, "work_of_separation_J_per_m2": 0.51, "shortest_distance_across_A": 2.65, "interface_dipole_eV": -2.57, "alignment": "straddling (type I), with the lower conduction edge in CdS and the higher valence edge in CdS"}, "standard_errors": {}, "definitions": {"valence_offset_eV": "The film's valence edge less the substrate's.", "conduction_offset_eV": "The film's conduction edge less the substrate's.", "work_of_separation_J_per_m2": "The energy to part the interface into two relaxed slabs, with the film still strained.", "shortest_distance_across_A": "The shortest distance between an atom of the substrate and one of the film.", "interface_dipole_eV": "How far joining raises the film's levels against the substrate's, from where a common vacuum level puts them."}, "search": ["the learned potential PET-MAD, with D3's dispersion, relaxed 32 placings, and has a work of separation of 0.60 J/m² for this one", "CdS ends, before relaxing and in one cell of its face, in CdS, CdS at 1.2 Å", "Na₂S ends, before relaxing and in one cell of its face, in Na, S at 0.9 Å, Na at 1.9 Å"], "other_endings": [], "bonding": "shortest distance across 2.65 Å (S–Cd, the film's atom first); contacts within 1.17 times their covalent radii and 0.7 Å of both atoms' shortest: S–Cd 3.6 per nm² at 2.65–2.66 Å, Na–S 7.1 per nm² at 2.88–2.94 Å, Na–Cd 10.7 per nm² at 3.11–3.54 Å", "structure": {"cell_A": [[4.149, 6.761, 0.0], [-4.149, 6.761, 0.0], [0.0, 0.0, 51.2]], "symbols": "Cd S Cd S Cd S Cd S Cd S Cd S Cd S Cd S Cd S Cd S Cd S Cd S Cd S Cd S Cd S Cd S Cd S Cd S Cd S Cd S Cd S Cd S Cd S Cd S Na S Na Na S Na Na S Na Na S Na Na S Na Na S Na Na S Na Na S Na Na S Na Na S Na Na S Na Na S Na Na S Na Na S Na Na S Na", "substrate_atoms": 48, "positions_from_the_learned_potential_A": [[-2.07, 6.3, 7.5], [2.07, 4.02, 6.75], [0.0, 3.36, 7.99], [0.0, 0.77, 8.14], [0.0, 6.71, 10.56], [0.0, 10.94, 10.46], [2.07, 3.38, 11.68], [-2.07, 7.6, 11.68], [-2.07, 6.76, 14.08], [2.07, 4.22, 14.08], [0.0, 3.38, 15.28], [0.0, 0.84, 15.28], [-0.0, 6.76, 17.67], [-0.0, 10.98, 17.67], [2.07, 3.38, 18.87], [-2.07, 7.6, 18.87], [-2.07, 6.76, 21.27], [2.07, 4.22, 21.27], [-0.0, 3.47, 22.52], [0.0, 0.93, 22.33], [0.28, 6.85, 24.76], [-0.32, 10.93, 24.95], [-2.31, 9.54, 26.06], [-2.0, 7.08, 25.85], [2.08, 6.3, 7.5], [-2.07, 4.02, 6.75], [0.0, 10.13, 7.99], [0.0, 7.54, 8.14], [0.0, 13.47, 10.56], [0.0, 4.18, 10.46], [-2.07, 3.38, 11.68], [2.07, 7.6, 11.68], [2.07, 6.76, 14.08], [-2.07, 4.22, 14.08], [0.0, 10.14, 15.28], [0.0, 7.6, 15.28], [-0.0, 0.0, 17.67], [-0.0, 4.22, 17.67], [-2.07, 3.38, 18.87], [2.07, 7.6, 18.87], [2.07, 6.76, 21.27], [-2.07, 4.22, 21.27], [-0.0, 10.17, 22.52], [0.01, 7.63, 22.39], [4.07, 6.73, 24.61], [0.08, 4.26, 24.98], [-2.21, 3.79, 26.01], [2.23, 7.95, 25.86], [0.11, 9.01, 44.45], [-1.28, 2.25, 43.62], [-2.67, 9.02, 42.66], [-1.26, 2.25, 40.81], [-2.65, 9.01, 39.89], [0.1, 9.01, 38.97], [-2.64, 9.01, 37.1], [0.11, 9.01, 36.18], [-1.28, 2.25, 35.26], [0.13, 9.01, 33.39], [-1.24, 2.28, 32.48], [-2.67, 9.06, 31.55], [-1.25, 2.21, 29.65], [-2.62, 4.4, 28.59], [0.23, 8.67, 27.78], [0.11, 4.5, 44.45], [-1.28, 11.27, 43.62], [-2.67, 4.51, 42.66], [-1.26, 11.26, 40.81], [-2.65, 4.5, 39.89], [0.1, 4.5, 38.97], [-2.64, 4.5, 37.1], [0.11, 4.5, 36.18], [-1.28, 11.26, 35.26], [0.13, 4.5, 33.39], [-1.22, 11.24, 32.5], [-2.64, 4.47, 31.53], [-1.2, 11.28, 29.69], [1.47, 6.7, 29.13], [0.17, 4.78, 27.85], [-4.04, 6.76, 44.45], [-1.28, 6.76, 43.62], [1.48, 6.76, 42.66], [-1.26, 6.75, 40.81], [1.5, 6.76, 39.89], [-4.05, 6.76, 38.97], [1.51, 6.76, 37.1], [-4.04, 6.76, 36.18], [-1.28, 6.76, 35.26], [-4.02, 6.76, 33.39], [-1.33, 6.76, 32.47], [1.47, 6.75, 31.73], [-1.29, 6.78, 29.66], [-2.65, 9.19, 28.69], [4.12, 6.78, 27.72]], "relaxed_positions_A": [[-2.07, 6.3, 7.5], [2.07, 4.02, 6.75], [0.0, 3.36, 7.99], [0.0, 0.77, 8.14], [0.0, 6.71, 10.56], [0.0, 10.94, 10.46], [2.07, 3.38, 11.68], [-2.07, 7.6, 11.68], [-2.07, 6.76, 14.08], [2.07, 4.22, 14.08], [0.0, 3.38, 15.28], [0.0, 0.84, 15.28], [0.0, 6.76, 17.67], [0.0, 10.98, 17.67], [2.07, 3.38, 18.87], [-2.07, 7.6, 18.87], [-2.07, 6.76, 21.27], [2.07, 4.22, 21.27], [-0.0, 3.47, 22.53], [0.01, 0.93, 22.31], [0.28, 6.84, 24.75], [-0.32, 10.93, 24.95], [-2.3, 9.55, 26.07], [-2.0, 7.09, 25.83], [2.08, 6.3, 7.5], [-2.07, 4.02, 6.75], [0.0, 10.13, 7.99], [0.0, 7.54, 8.14], [0.0, 13.47, 10.56], [0.0, 4.18, 10.46], [-2.07, 3.38, 11.68], [2.07, 7.6, 11.68], [2.07, 6.76, 14.08], [-2.07, 4.22, 14.08], [0.0, 10.14, 15.28], [0.0, 7.6, 15.28], [0.0, 0.0, 17.67], [0.0, 4.22, 17.67], [-2.07, 3.38, 18.87], [2.07, 7.6, 18.87], [2.07, 6.76, 21.27], [-2.07, 4.22, 21.27], [-0.0, 10.17, 22.52], [0.01, 7.63, 22.37], [4.07, 6.73, 24.6], [0.09, 4.26, 24.98], [-2.21, 3.81, 26.03], [2.22, 7.97, 25.81], [0.12, 9.01, 44.49], [-1.27, 2.25, 43.67], [-2.66, 9.02, 42.7], [-1.26, 2.25, 40.85], [-2.65, 9.01, 39.94], [0.1, 9.01, 39.02], [-2.63, 9.01, 37.14], [0.12, 9.01, 36.23], [-1.28, 2.25, 35.31], [0.14, 9.01, 33.43], [-1.24, 2.27, 32.51], [-2.67, 9.06, 31.58], [-1.24, 2.22, 29.68], [-2.62, 4.4, 28.58], [0.23, 8.66, 27.79], [0.12, 4.51, 44.49], [-1.27, 11.27, 43.67], [-2.66, 4.51, 42.7], [-1.26, 11.26, 40.85], [-2.65, 4.51, 39.94], [0.1, 4.51, 39.02], [-2.63, 4.51, 37.14], [0.12, 4.51, 36.23], [-1.28, 11.27, 35.31], [0.14, 4.51, 33.43], [-1.22, 11.24, 32.52], [-2.64, 4.47, 31.57], [-1.19, 11.27, 29.71], [1.48, 6.7, 29.13], [0.17, 4.78, 27.87], [-4.03, 6.76, 44.49], [-1.27, 6.76, 43.67], [1.49, 6.76, 42.7], [-1.26, 6.76, 40.85], [1.5, 6.76, 39.94], [-4.04, 6.76, 39.02], [1.52, 6.76, 37.14], [-4.03, 6.76, 36.23], [-1.28, 6.76, 35.31], [-4.01, 6.76, 33.43], [-1.32, 6.76, 32.49], [1.48, 6.75, 31.75], [-1.29, 6.78, 29.69], [-2.64, 9.18, 28.69], [4.1, 6.79, 27.72]], "largest_force_eV_per_A": 0.041}, "run_times": ["structure search with the learned potential PET-MAD and D3 (93 atoms): 134 s on 16 vCPUs (AMD EPYC).", "r²SCAN+rVV10 potentials and edges of a bulk crystal in our DFT code, 2 runs (3 to 4 atoms): 4 to 5 s each on 16 vCPUs (AMD EPYC, Intel Xeon).", "HSE06 band edges of a bulk crystal in our DFT code, 2 runs (3 to 4 atoms): 6 to 23 s each on 16 vCPUs (AMD EPYC, Intel Xeon).", "r²SCAN+rVV10 relaxation of a slab in our DFT code, 3 runs (45 to 93 atoms): 32 to 75 s each on 16 vCPUs (AMD EPYC, Intel Xeon).", "r²SCAN+rVV10 single point of a slab in our DFT code, 3 runs (45 to 93 atoms): 38 to 214 s each on 16 vCPUs (AMD EPYC, Intel Xeon)."]}